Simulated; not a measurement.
{"formula": "Sr2La3Sn4", "space_group": "P2_1/c", "property": "magnetic ground state among collinear orders", "method": {"name": "r²SCAN", "program": "dft", "known_error": "On metals with no moment on V to Ni or in an f shell in our tests, it told rightly whether a magnet has a net moment or is an antiferromagnet in 4 of 7, gave moments to 7 of 18 that have no magnetic order, and made weak magnets' moments several times too large. Its competing phases and elements may have used any of our builds. Put on one zero, their energies agreed within 0.13 meV per atom in nine of ten, but about one magnetic run in fifty ended in another state."}, "notes": ["The moments are spins alone, and a site's is that within a sphere whose radius is about 0.4 of its atom's shortest bond.", "A label such as La1 counts that element's sites, in the structure's order.", "The values with spin–orbit coupling rest on a further run, with no atom moved and the spins started along c. All the others leave it out.", "The polarisation is averaged over about 0.1 eV.", "r²SCAN can give a metal moments that are too large, or that the real one lacks, and can choose the wrong order."], "caution": "Some of these results are doubtful; see the notes after them.", "values": {"magnetic_order": "ferromagnetic", "kind_of_order_is_decided_in_this_method": false, "net_moment_μB_per_formula_unit": 0.94, "magnetisation_T": 0.035, "site_moments_μB": {"La1": 0.18, "La2": 0.08}, "spin_polarisation_at_fermi_level_percent": 55, "with_spin_orbit": {"sizes_of_spin_moments_μB": {"La": 0.11}, "net_spin_moment_μB_per_formula_unit": 0.94}, "without_it_on_the_same_k_points": {"sizes_of_spin_moments_μB": {"La": 0.12}, "net_spin_moment_μB_per_formula_unit": 0.94}, "list_of_orders": [{"order": "parallel spins", "energy_meV_per_magnetic_atom": 0}, {"order": "spins opposed in none of the La1–La1 pairs at 6.13 Å and all at 8.72 Å", "energy_meV_per_magnetic_atom": 1.2}, {"order": "spins opposed in 1/4 of the La1–La1 pairs at 6.13 Å and none at 8.72 Å", "energy_meV_per_magnetic_atom": 15.0}, {"order": "spins opposed in half of the La1–La1 pairs at 6.13 Å and all at 8.72 Å", "energy_meV_per_magnetic_atom": 22}]}, "structure": {"cell": {"a": 8.724, "b": 8.854, "c": 8.475, "beta": 106.5}, "sites": [["Sr", "4e", 0.3038, 0.1822, 0.4241], ["La", "2a", 0, 0, 0], ["La", "4e", 0.2561, 0.6723, 0.2473], ["Sn", "4e", -0.0007, 0.1213, 0.6263], ["Sn", "4e", 0.4155, 0.5348, 0.6291]], "relaxed_in": "r²SCAN", "starting_structure": "a guess, made by putting other elements into another crystal's structure, and relaxing or resizing it with learned potentials"}, "ground_state": {"method": "r²SCAN", "program": "dft", "energy_above_hull_meV_per_atom": 0}, "notes_on_the_results": {"notes": ["By their coarse meshes of k-points, the list's energies can be several meV off.", "The magnetic order is undecided, since the lowest states are too close to rank with confidence. One of them has opposed spins and no net moment, and the values are for another.", "This is the lowest state found from eight collinear starts. The list's distances and energies, per magnetic atom, are from rougher runs with fewer k-points, on the structure relaxed from parallel spins. With the full k-points, and relaxed only where that promised a gain, the best other state lies 1.3 meV per magnetic atom higher. Most of the moment lies outside the spheres of the atoms that count as magnetic, so these energies aren't couplings between those atoms' spins. The list leaves out further states, from +26 up. The atoms that count as magnetic here are 1/3 of the La.", "The minority spin has a gap of 0.21 eV, with the Fermi level within 0.05 eV of its upper edge."]}}